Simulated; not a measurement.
{"material": "amorphous Si₈₂Y₁₈ oxynitride with 40% N", "family": "silicate, aluminate and oxynitride glasses", "design": {"Al": 0, "Mg": 0, "Sr": 0, "La": 0, "Y": 18, "Sc": 0, "Ta": 0, "Ti": 0, "nitrogen": 40}, "nominal_atomic_percent": {"Si": 31.64, "Y": 6.95, "O": 36.85, "N": 24.57}, "method": "One small cell of this glass, which a learned potential quenched from the melt. r²SCAN in the DFT code relaxed the atoms without spin, in a cell whose volume the potential had set, and HSE06 was run on the result. A gap lies between a cell's highest filled and lowest empty levels at Γ, so tail and defect states count. The formation energy is from the elements' crystals and O₂ and N₂ molecules, with no correction. The quench is many orders of magnitude faster than any real melt's, and the glass has no hydrogen or pores, so a deposited film may be denser or lighter. This composition may crystallise, unmix or lose nitrogen when it is really melted.", "check_against_measurements": "None of these values has been checked against measurements.", "atoms_in_the_cell": {"N": 20, "O": 29, "Si": 25, "Y": 6}, "shows_crystalline_order": false, "formation_energy_ev_per_atom": -2.21, "r2scan_gap_ev": 3.743, "hse06_gap_ev": 4.706, "relaxation": {"converged": true, "steps": 8, "energy_change_ev": -0.171, "largest_force_left_ev_per_angstrom": 0.033}, "structure_from_the_learned_potential": {"cubic_cell_side_angstrom": 10.086, "positions_angstrom": {"N": [[8.501, 5.336, 3.826], [8.625, 9.082, 8.484], [1.502, 8.412, 2.891], [9.795, 3.245, 3.314], [4.774, 4.65, 8.458], [4.439, 7.264, 0.182], [7.803, 7.465, 5.983], [8.612, 8.238, 3.209], [5.475, 6.034, 6.085], [8.591, 4.144, 0.875], [0.578, 6.968, 7.498], [2.019, 8.094, 5.727], [7.092, 0.183, 6.529], [5.268, 9.802, 9.075], [6.39, 9.996, 3.5], [7.892, 5.248, 7.71], [3.532, 6.719, 3.949], [6.372, 7.138, 3.558], [9.981, 8.751, 0.764], [7.042, 8.298, 0.803]], "O": [[2.588, 5.339, 9.916], [7.021, 3.181, 2.717], [2.796, 5.202, 6.336], [1.016, 5.535, 4.602], [4.633, 2.0, 3.264], [2.541, 9.953, 10.08], [1.2, 1.39, 4.644], [1.724, 5.77, 2.073], [8.607, 1.28, 4.733], [4.068, 2.127, 9.907], [6.363, 2.295, 5.081], [6.356, 7.278, 8.416], [9.577, 9.264, 5.976], [8.87, 6.656, 9.628], [1.311, 9.902, 7.627], [3.429, 6.94, 7.737], [3.202, 2.584, 7.475], [5.81, 2.12, 7.941], [2.824, 3.98, 3.421], [4.988, 4.7, 0.912], [4.6, 0.073, 1.523], [4.5, 0.233, 6.472], [0.891, 2.612, 0.378], [9.858, 0.531, 2.586], [0.147, 4.593, 8.824], [9.023, 2.28, 8.871], [9.611, 3.813, 5.979], [5.273, 4.584, 3.99], [3.651, 9.614, 3.986]], "Si": [[2.111, 6.66, 6.741], [6.878, 6.459, 7.002], [9.948, 1.606, 3.818], [4.762, 0.36, 3.098], [7.078, 0.769, 4.866], [8.611, 8.277, 9.965], [9.848, 4.487, 4.557], [0.747, 8.632, 6.759], [5.769, 3.095, 3.739], [5.656, 0.454, 7.525], [5.697, 8.216, 9.681], [2.646, 8.259, 4.101], [8.214, 8.978, 6.844], [10.042, 8.957, 2.491], [9.689, 3.437, 9.866], [4.164, 5.62, 9.917], [4.044, 0.438, 0.034], [8.443, 4.003, 2.557], [2.304, 5.489, 3.565], [5.154, 6.187, 4.327], [4.413, 2.916, 8.438], [6.988, 8.5, 2.616], [4.201, 5.59, 7.12], [8.0, 6.961, 4.241], [9.46, 5.895, 8.241]], "Y": [[0.408, 0.505, 9.532], [2.584, 3.687, 1.344], [2.575, 1.012, 6.161], [2.074, 7.542, 0.801], [6.971, 5.33, 10.017], [8.04, 2.912, 7.024]]}}, "structure_relaxed_by_dft": {"cubic_cell_side_angstrom": 10.086, "positions_angstrom": {"N": [[8.49, 5.319, 3.869], [8.665, 9.111, 8.472], [1.5, 8.406, 2.899], [9.787, 3.24, 3.337], [4.762, 4.663, 8.479], [4.518, 7.207, 0.18], [7.825, 7.443, 5.987], [8.622, 8.213, 3.206], [5.479, 6.018, 6.087], [8.59, 4.199, 0.901], [0.575, 6.98, 7.474], [2.015, 8.11, 5.724], [7.066, 0.157, 6.504], [5.275, 9.786, 9.034], [6.4, 9.984, 3.456], [7.885, 5.241, 7.742], [3.514, 6.703, 3.954], [6.372, 7.117, 3.547], [9.998, 8.755, 0.757], [7.06, 8.269, 0.784]], "O": [[2.572, 5.379, 9.952], [7.025, 3.169, 2.716], [2.806, 5.209, 6.326], [0.984, 5.55, 4.631], [4.629, 1.987, 3.196], [2.564, 9.942, 10.049], [1.171, 1.349, 4.629], [1.739, 5.717, 2.115], [8.588, 1.262, 4.704], [4.083, 2.105, 9.88], [6.319, 2.263, 5.053], [6.383, 7.302, 8.38], [9.567, 9.252, 5.948], [8.87, 6.681, 9.61], [1.298, 9.941, 7.599], [3.436, 6.965, 7.725], [3.176, 2.648, 7.492], [5.797, 2.125, 7.902], [2.786, 3.944, 3.517], [4.903, 4.641, 0.941], [4.603, 0.039, 1.491], [4.452, 0.264, 6.468], [0.889, 2.656, 0.425], [9.839, 0.532, 2.554], [0.167, 4.629, 8.849], [9.032, 2.325, 8.903], [9.622, 3.787, 6.007], [5.282, 4.575, 3.982], [3.684, 9.584, 3.946]], "Si": [[2.122, 6.675, 6.726], [6.884, 6.447, 7.001], [9.937, 1.59, 3.799], [4.771, 0.344, 3.064], [7.065, 0.758, 4.839], [8.633, 8.296, 9.946], [9.843, 4.47, 4.582], [0.74, 8.658, 6.751], [5.757, 3.082, 3.71], [5.634, 0.457, 7.488], [5.708, 8.208, 9.644], [2.651, 8.258, 4.108], [8.221, 8.981, 6.84], [10.052, 8.962, 2.484], [9.705, 3.483, 9.898], [4.15, 5.591, 9.93], [4.066, 0.428, 10.084], [8.44, 4.004, 2.582], [2.286, 5.457, 3.622], [5.138, 6.181, 4.325], [4.415, 2.923, 8.433], [7.008, 8.479, 2.609], [4.198, 5.61, 7.132], [7.997, 6.947, 4.249], [9.473, 5.909, 8.251]], "Y": [[0.457, 0.537, 9.55], [2.64, 3.706, 1.41], [2.554, 1.1, 6.178], [2.083, 7.494, 0.832], [6.95, 5.422, 0.006], [8.041, 2.925, 7.046]]}}, "run_times": ["a learned potential's quench at 7 K/ps in LAMMPS, 4 melts to a run, 4 runs (399 to 402 atoms): 3,814 to 5,726 s each on 4 vCPUs (AMD EPYC).", "a learned potential's quench of 6 small cells in LAMMPS (78 atoms): 306 s on 4 vCPUs (AMD EPYC).", "r²SCAN relaxation, 6 runs (78 to 80 atoms): 20 to 54 s each on 16 vCPUs (AMD EPYC, Intel Xeon).", "r²SCAN single point, 6 runs (78 to 80 atoms): 5 to 15 s each on 16 vCPUs (AMD EPYC, Intel Xeon).", "HSE06 single point, 6 runs (78 to 80 atoms): 11 to 40 s each on 16 vCPUs (AMD EPYC, Intel Xeon)."]}